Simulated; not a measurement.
{"formula": "Mg4P2O", "space_group": "I4/mmm", "property": "elastic stiffness", "method": {"name": "r²SCAN, from the stresses under strains of about 1% with the atoms relaxed, at 0 K", "program": "dft", "known_error": "In our tests of r²SCAN on semiconductors and insulators without moments, the bulk modulus was typically 6% from the measured one (167 crystals), and the shear modulus 4%, mostly too high (57)."}, "notes": ["The constants are the independent ones, in Voigt's notation, with x along a and y in the plane of a and b.", "The first three moduli are a polycrystal's, as Hill's means of Reuss's and Voigt's bounds, and they give the sound speeds and the Debye temperature. The hydrostatic bulk modulus is a single crystal's, in the limit of zero pressure. The minimum conductivity is Cahill's estimate of what vibrations alone would carry in the same solid fully disordered, at high temperature, and isn't the crystal's.", "An elastically stable crystal can still have unstable vibrations.", "The remaining notes are on the crystal's structure and ground state.", "The gap in r²SCAN is typically 20 to 30% too narrow, by our tests."], "structure": {"cell": {"a": 4.018, "c": 13.427}, "sites": [["Mg", "4c", 0, 0.5, 0], ["Mg", "4e", 0, 0, 0.171], ["P", "4e", 0, 0, 0.3614], ["O", "2a", 0, 0, 0]], "relaxed_in": "r²SCAN", "starting_structure": "a guess, made by putting other elements into another crystal's structure, and relaxing or resizing it with learned potentials"}, "values": {"bulk_modulus_GPa": 90.7, "shear_modulus_GPa": 62.1, "young_modulus_GPa": 152, "poisson_ratio": 0.22, "elastically_stable": true, "elastic_constants_GPa": {"C11": 186, "C12": 28.1, "C13": 55.2, "C33": 168, "C44": 60.9, "C66": 57.3}, "density_g_per_cm3": 2.68, "hydrostatic_bulk_modulus_GPa": 90.7, "bulk_modulus_bounds_GPa": [90.7, 90.7], "shear_modulus_bounds_GPa": [61.6, 62.6], "universal_anisotropy_index": 0.08, "bulk_over_shear_modulus": 1.46, "young_moduli_along_x_y_z_GPa": [167, 167, 140], "linear_compressibilities_along_x_y_z_per_TPa": [3.78, 3.78, 3.46], "longitudinal_sound_speed_km_per_s": 8.04, "transverse_sound_speed_km_per_s": 4.81, "mean_sound_speed_km_per_s": 5.32, "debye_temperature_K": 636, "minimum_lattice_thermal_conductivity_W_per_m_K": 1.6}, "ground_state": {"method": "r²SCAN", "program": "dft", "energy_above_hull_meV_per_atom": 94, "magnetic_order": "none"}, "run_times": {"this_property": ["r²SCAN relaxation in a fixed cell for the elastic constants, 4 runs (7 atoms, 147 k-points): from 15 s to 20 s (both of those: 4 steps) on 4 vCPUs (Intel Xeon), summing to 68 s."]}}